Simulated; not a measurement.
{"formula": "Al(SeO4)F", "space_group": "C2/c", "property": "dielectric response", "method": {"name": "r²SCAN perturbation theory, at 0 K", "program": "dft", "known_error": "In our tests against measurements, in r²SCAN, electronic permittivities of main-group and closed-shell compounds were typically 4% too high (65 crystals), and static ones under 20 were 4% off (85, mostly measured at room temperature)."}, "notes": ["The indices and the reflectance, at normal incidence, hold well below the gap and above the vibrations, and the polarisability is by Clausius and Mossotti's relation. A single permittivity is a mean over directions, and the single index and the reflectance follow from the mean electronic permittivity. The principal indices are listed lowest first, and the birefringence is their spread.", "Tensors have x along a and y in the plane of a and b, and a Born tensor is that of the atom at its site's listed position, with a row for each direction of the field. An element's sites are numbered in the structure's order.", "The listed frequencies are harmonic, at Γ and transverse, with each degenerate set given once. Stability away from Γ wasn't calculated.", "The remaining notes are on the crystal's structure and ground state.", "The gap in r²SCAN is typically 20 to 30% too narrow, by our tests."], "caution": "The crystal's structure or ground state is in some doubt; see the notes after the results.", "values": {"static_permittivity": 6.15, "electronic_permittivity": 2.64, "ionic_permittivity": 3.51, "refractive_index": 1.62, "principal_refractive_indices": [1.592, 1.633, 1.648], "birefringence": 0.056, "reflectance_below_the_gap": 0.057, "electronic_polarisability_Å3_per_formula_unit": 7.08, "static_permittivity_tensor": [[5.76, 0, 1.17], [0, 6.35, 0], [1.17, 0, 6.33]], "electronic_permittivity_tensor": [[2.6, 0, 0.09], [0, 2.67, 0], [0.09, 0, 2.65]], "born_charges_e": [{"site": "Al", "mean": 3.38, "tensor": [[3.34, -0.83, -0.13], [-0.74, 3.5, 0.32], [0.73, 0.41, 3.3]]}, {"site": "Se", "mean": 3.45, "tensor": [[3.36, 0, 0.62], [0, 3.46, 0], [0.18, 0, 3.53]]}, {"site": "O1", "mean": -1.36, "tensor": [[-1.11, 0.33, 0.19], [0.23, -1.7, -0.52], [0.11, -0.59, -1.27]]}, {"site": "O2", "mean": -1.46, "tensor": [[-1.73, -0.52, -0.59], [-0.6, -1.3, -0.37], [-0.67, -0.31, -1.34]]}, {"site": "F", "mean": -1.19, "tensor": [[-1.02, 0, 0.31], [0, -0.95, 0], [0.21, 0, -1.6]]}], "infrared_active_frequencies_cm-1": [154, 156, 239, 257, 270, 285, 294, 334, 345, 362, 413, 461, 490, 519, 561, 589, 614, 888, 892, 925, 944], "permittivity_that_each_adds": [0.0, 0.05, 0.04, 0.08, 0.15, 0.3, 0.56, 0.44, 0.59, 0.02, 0.19, 0.22, 0.05, 0.17, 0.06, 0.0, 0.19, 0.13, 0.1, 0.14, 0.02], "other_optical_frequencies_cm-1": [62, 128, 131, 219, 237, 275, 296, 306, 350, 419, 439, 476, 485, 550, 870, 874, 933, 971], "highest_polar_longitudinal_frequency_cm-1": 1017}, "structure": {"cell": {"a": 6.591, "b": 8.148, "c": 6.902, "beta": 115}, "sites": [["Al", "4a", 0, 0, 0], ["Se", "4e", 0, 0.3239, 0.25], ["O", "8f", 0.1017, 0.211, 0.1149], ["O", "8f", 0.1964, 0.4413, 0.4181], ["F", "4e", 0, 0.9329, 0.25]], "relaxed_in": "r²SCAN", "starting_structure": "a guess, made by putting other elements into another crystal's structure, and relaxing or resizing it with learned potentials"}, "ground_state": {"method": "r²SCAN", "program": "dft", "energy_above_hull_meV_per_atom": 0, "magnetic_order": "none"}, "notes_on_the_results": {"notes": ["Of the 3.51 that the ions add to the mean permittivity, 0.59 comes from the vibration at 345 cm⁻¹ (kinetic energy 44% Al, 39% O and 14% F), 0.56 from that at 294 cm⁻¹ (60% O and 33% Al) and 0.44 from that at 334 cm⁻¹ (44% Al, 40% O and 14% Se). The lowest vibration that adds 0.1 or more is at 270 cm⁻¹ (43% F, 28% O and 25% Al), and adds 0.15. The polar vibrations' mean frequency, weighted by what each adds and taken over inverse squares, is 358 cm⁻¹. That leaves out those under 257 cm⁻¹, which together add only 0.09.", "The lowest optical vibration's kinetic energy is 76% O and 20% Se, and the highest one's 80% O and 17% Se.", "The structure's symmetry forbids piezoelectricity.", "The remaining notes are on the crystal's structure and ground state.", "The crystal's relaxation moved far from the starting structure.", "The crystal's relaxation began in space group P-1 with 14 atoms in the primitive cell, and ended within 0.03 Å of the higher symmetry of space group C2/c."]}, "run_times": {"this_property": ["r²SCAN DFPT Γ-point phonons, permittivity and Born charges with their ground state (14 atoms, 72 k-points, further k-points of its own for the field's response): 36 s on 16 vCPUs (Intel Xeon)."]}}